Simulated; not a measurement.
{"formula": "FrGaGe", "space_group": "P-6m2", "property": "orbital make-up of the electronic states", "method": {"name": "r²SCAN, with Löwdin's projections of the states", "program": "our DFT code", "known_error": "In our tests on 61 crystals, our DFT code and VASP agreed within 0.05 eV on a centre and 1 point on a share nine times in ten, but another choice of orbitals often changes a share by 10 to 60% of itself, and typically moves a centre by 0.1 eV, or by 0.3 for an early metal's d and 0.7 for a metal's p."}, "notes": ["Our DFT code projects the states on free atoms' orbitals, made orthogonal by Löwdin's method, and our own script averages over energy, so counts and shares are approximate.", "A shell's centre is the mean energy of the middle 80% of its filled states, over all its element's atoms, and its marks are the means around their 10% and 90% points. Its count includes its share of the bonds, so a formally empty shell has one too.", "Energies are from the Fermi level, and states are counted down to −17 eV. A shell may have gaps between its marks, so its centre is a mean and needn't be a level. Weight in a distant band can pull a mark far out, and the centre too.", "Densities of states are of both spins, and are converged to about 5%, except beside narrow peaks and in dips. Those at the Fermi level are averaged over about 0.1 eV, so beside a steep edge they take in its tail.", "The empty d shell of Fr isn't projected on, though those of Ca, Sr and Ba are. So the other atoms' figures take in part of that weight, and can read up to about a fifth higher than they would beside one of those three.", "The rest of the states lies in shells that aren't named, such as most elements' outer s, or in no orbital, as between the atoms. Most metals' empty p shells aren't projected on, so their neighbours' counts and shares take in part of that weight.", "The values leave out spin–orbit coupling.", "The remaining notes are on the crystal's structure and ground state.", "Rough estimates, from structures that learned potentials relaxed, put some other structures of this formula higher, and DFT didn't calculate them.", "Nearly all the compounds of Fr from which the hull is built are copies of like elements' compounds, so a missing competing phase is likelier than usual."], "caution": "The crystal's structure or ground state is in some doubt; see the notes after the results.", "values": {"filled_shells": {"Ga 4s": {"electrons_per_atom": 1.2, "centre_eV": -6.68, "lower_mark_eV": -10.2, "upper_mark_eV": -3.4}, "Ga 4p": {"electrons_per_atom": 2.1, "centre_eV": -3.22, "lower_mark_eV": -9.2, "upper_mark_eV": -0.9}, "Ge 4s": {"electrons_per_atom": 1.3, "centre_eV": -8.47, "lower_mark_eV": -10.3, "upper_mark_eV": -4.4}, "Ge 4p": {"electrons_per_atom": 3.1, "centre_eV": -2.31, "lower_mark_eV": -6.6, "upper_mark_eV": -0.7}}, "states_at_the_fermi_level_per_eV_per_atom": 0.016, "mean_states_per_eV_per_atom_in_ranges_from_the_fermi_level": {"−1.5 to 0 eV": 0.46, "−0.3 to 0 eV": 0.075, "0 to 0.3 eV": 0.05, "0 to 1.5 eV": 0.36}, "shares_at_the_fermi_level_percent": {"Ge 4p": 64, "Ga 4p": 25, "Ge 4s": 1, "the rest": 10}, "states_at_the_fermi_level_per_eV_per_atom_of_its_element": {"Ga 4s": 0.0, "Ga 4p": 0.012, "Ge 4s": 0.0, "Ge 4p": 0.031}}, "structure": {"cell": {"a": 4.272, "c": 6.352}, "sites": [["Fr", "1a", 0, 0, 0], ["Ga", "1d", "1/3", "2/3", 0.5], ["Ge", "1f", "2/3", "1/3", 0.5]], "relaxed_in": "r²SCAN", "starting_structure": "a guess, made by putting other elements into another crystal's structure, with its cell estimated from like compounds, by learned potentials and a fit to DFT's volumes"}, "ground_state": {"method": "r²SCAN", "program": "our DFT code", "energy_above_hull_meV_per_atom": 0, "magnetic_order": "none"}, "notes_on_the_results": {"notes": ["Within 1.5 eV of the Fermi level the density of states, per eV and atom and averaged over about 0.1 eV, is highest (0.99) at −1.30 eV. It stays above half of that from −2.08 to −0.78 eV, which reaches beyond those 1.5 eV. Within 1.5 eV of the Fermi level it is lowest (0.009) at +0.05 eV.", "The remaining notes are on the crystal's structure and ground state.", "The ground state's bands, in r²SCAN, touch or overlap only slightly, and that functional can close a real gap."]}, "run_times": {"this_property": ["Our DFT code, r²SCAN single point with density of states (3 atoms, 320 k-points, 3,564-point k-mesh for the density of states): 49 s on 4 vCPUs (Intel Xeon)."]}}